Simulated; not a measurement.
{"series": "A film of wurtzite AlN (0001), 8 cation planes thick, at the polar bulk's lattice, between two like electrodes, polarised upwards, with one N vacancy in the layer of cation plane 5", "what_changes": "both electrodes", "about": "These values are gathered from the members' own records, and the series may have further members that aren't given here. A pair of members is compared in the methods that have both. The methods disagree on it if two put it in opposite orders, each by more than any stated margin, and it's otherwise too close to tell if one is within that margin. Signs are counted likewise. A percentage is null where the mean size is within the margin. Agreement between methods doesn't show that they're right.", "quantities": [{"quantity": "the energy to make the defect, in eV, against half of N₂", "methods_and_checks": ["Each is a shorted, periodic stack at 0 K, relaxed in r²SCAN+rVV10 in VASP from one domain, with interfaces that the learned potential PET-MAD proposed. The other methods are single points on that structure. The electrodes are strained onto the film, by amounts and in cells that can differ between members. An alloy is one ordered arrangement. A stack with an electrode of pure Fe, Co or Ni has collinear spin, and any other has no spin, even if it's magnetic. A defect can trade electrons with the electrodes, and a charged one is then a sheet of charge, which can cost more than a dilute one would. These energies have no measured values to be checked against. Faces of nearly the same energy can have very different barriers, and the search can miss a lower one. Between HfO₂, Hf₀.₅Zr₀.₅O₂ and ZrO₂ on one electrode, beyond the usual shift between those films, 30% of the barriers differed by over 0.25 eV (14% of their mean), and the worst by 2.5 eV, which can reverse the change on switching. So such a difference may come from the face that was found, and not from the film or electrode."], "members": [{"member": "Al(111)", "note": "There is one in 58 Å², and the emptied site is 9.3 Å above the bottom cation plane. Its cell has 58 Å², with an electrode strained by up to 3%. It has doubts on a distorted electrode.", "r²SCAN+rVV10": 6.02, "PBEsol": 5.3, "LDA": 5.81, "RPBE": 4.78}, {"member": "W(110)", "note": "There is one in 42 Å², and the emptied site is 9.3 Å above the bottom cation plane. Its cell has 42 Å², with an electrode strained by up to 2%.", "r²SCAN+rVV10": 5.98, "PBEsol": 5.35, "LDA": 5.83, "RPBE": 4.8}], "agreement": {"margin": 0.05, "all methods": {"on_each_member's_sign": {"agree": 2, "disagree": 0}, "on_each_pair's_order": {"agree": 0, "disagree": 0, "too_close_to_tell": 1}}, "PBEsol against r²SCAN+rVV10": {"on_each_member's_sign": {"agree": 2, "disagree": 0}, "on_each_pair's_order": {"agree": 0, "disagree": 0, "too_close_to_tell": 1}, "mean_difference": -0.675, "mean_absolute_difference_as_percent_of_the_mean_size": 11.3, "mean_absolute_difference_in_changes_between_members_as_percent_of_their_mean_size": null}, "LDA against r²SCAN+rVV10": {"on_each_member's_sign": {"agree": 2, "disagree": 0}, "on_each_pair's_order": {"agree": 0, "disagree": 0, "too_close_to_tell": 1}, "mean_difference": -0.18, "mean_absolute_difference_as_percent_of_the_mean_size": 3.0, "mean_absolute_difference_in_changes_between_members_as_percent_of_their_mean_size": null}, "RPBE against r²SCAN+rVV10": {"on_each_member's_sign": {"agree": 2, "disagree": 0}, "on_each_pair's_order": {"agree": 0, "disagree": 0, "too_close_to_tell": 1}, "mean_difference": -1.21, "mean_absolute_difference_as_percent_of_the_mean_size": 20.2, "mean_absolute_difference_in_changes_between_members_as_percent_of_their_mean_size": null}}}]}